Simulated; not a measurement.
{"material": "Pm-3m YMg(100) on I4/mmm Sr₃Ti₂O₇(001)", "family": "metals on semiconductors and insulators", "design": {"substrate": "Sr3Ti2O7", "film": "YMg", "fit": 1}, "method": "One abrupt interface between two stoichiometric slabs in vacuum, at 0 K, with the film strained to the substrate. Indices are on the axes of each space group's standard setting. Each crystal was relaxed beforehand in r²SCAN+rVV10 in VASP. The learned potential PET-MAD ranked its faces and endings, and with D3 chose the arrangement, and but for magnetic metals and some other magnets set the film's thinning and inner displacements and each slab's far face, which DFT holds as they are. r²SCAN+rVV10 in our DFT code (PAW, 480 eV, dipole correction) relaxed up to 6 Å on each side of the interface, and the same atoms of each slab alone, for up to three pairs of endings. The values are those of the pair with the highest work of separation less the cost of its two cuts, which is the potential's less what the bare slabs gain in DFT. Band edges are those of the unstrained bulk crystals in HSE06, plus any spin–orbit shift from r²SCAN in VASP, lined up by the atoms' potentials in each slab's middle, and followed to the interface along any field there.", "check_against_measurements": {"summary": "The barriers were compared with published measurements on 249 pairs, whatever face was measured and with a pair's two barriers related by its measured gap, and were 0.45 eV off for electrons and 0.53 for holes (root mean square), with the largest misses on wide gaps. Their differences between two substrates under one metal beat predicting none, though for electrons only narrowly without the gaps of over 5 eV, but those between two metals on one substrate didn't: they were 0.44 eV off against 0.38, though 70% of those measured at 0.2 eV or more had the right sign. The works were compared with those of 62 pairs, mostly from liquid drops on ceramics or glass and then raised by 28% (the median by which the solid metals' calculated surface energies exceed their liquids' measured surface tensions), and were 0.76 J/m² too high on average, most of all on nitrides, SiC and diamond, and their differences were worse than predicting none (1.04 against 0.54 J/m²). The dipole is unchecked. Where two metals' barriers were calculated to differ by 0.65 eV or more, the measured difference was typically a third of that, so a ranking of metals is the calculation's, and may not hold in real contacts. The 25 electron barriers that were calculated at 0.6 eV or less, with 1.5 eV or more for holes, were 0.5 eV too low on average. About a fifth of the library was added after this comparison: most of its magnets, ordered alloys and semimetals, every crystal of over 24 atoms, and those with Pr, Nd or a noble gas. Eleven electron barriers with those metals, seven of them Cr's, were then 0.77 eV off, or 0.43 without Cr on BN, which was 2.2 eV too low. Three more were stopped unfinished.", "properties": {"electron barrier": {"bar": "missed, with an error in a change of substrate of 0.63 eV, against a bar of 0.40 and 1.31 for predicting no change", "least_change_taken_as_resolved": "0.65 eV"}, "hole barrier": {"bar": "missed, with an error in a change of substrate of 0.80 eV, against a bar of 0.40 and 1.71 for predicting no change", "least_change_taken_as_resolved": "0.8 eV"}}, "failed": {"a barrier's change between two metals on one substrate": "an error of 0.44 eV, against a bar of 0.40 and 0.38 for predicting no change", "work of separation": "an error in a change of 1.04 J/m², against a bar of 0.45 and 0.54 for predicting no change"}}, "known_limit": "Against measurements of liquid metals on crystals with a gap, this method's works of separation did worse than predicting no change. They are those of ideal, clean faces, and can be many times the measured ones, above all on diamond, SiC and nitrides. Our DFT code often warns that a k-mesh, which is shifted off Γ, lacks the crystal's symmetry. For 107 bulk crystals with that warning, the HSE06 gaps were within 0.1 eV of VASP's. Its effect on the slabs is untested.", "warnings": ["Nothing tests how far the two crystals would react in time, or whether this interface could be grown. Other faces, endings or oxygen contents can give very different values."], "caution": "Some of these results are doubtful; see the notes after them.", "substrate": {"formula": "Sr3Ti2O7", "space_group": "I4/mmm", "lattice_lengths_A": [3.896, 3.896, 20.329], "face": "(001)", "cells_in_the_ending": 1, "outer_planes_before_relaxing": "SrO, TiO₂ at 2.0 Å", "on_the_relaxed_bare_face": "each element's outermost atom lies at a depth of 0.0 Å for O, 0.2 Å for Sr and 1.9 Å for Ti", "hse06_gap_eV": 3.45, "r2scan_rvv10_gap_without_spin_orbit_coupling_eV": 2.35, "spin_orbit_coupling_included": true, "bare_ionisation_energy_eV": 4.75, "bare_electron_affinity_eV": 1.3}, "film": {"formula": "YMg", "space_group": "Pm-3m", "lattice_lengths_A": [3.802, 3.802, 3.802], "face": "(100)", "cells_in_the_ending": 1, "outer_planes_before_relaxing": "Y, Mg at 1.9 Å", "on_the_relaxed_bare_face": "each element's outermost atom lies at a depth of 0.0 Å for Y and 1.8 Å for Mg", "note": "The lattice lengths are the unstrained crystal's, and the bare levels the strained film's.", "bare_work_function_eV": 3.01}, "fit": "1 cell of YMg(100) on 1 of Sr₃Ti₂O₇(001), with [001] along [010], in 15.2 Å² and 32 atoms; the film is strained by +2.5% and +2.5% in the plane and −2.7% along its normal", "values": {"electron_barrier_eV": 0.04, "hole_barrier_eV": 3.41, "work_of_separation_J_per_m2": 2.22, "shortest_distance_across_A": 2.14, "interface_dipole_eV": 1.66}, "standard_errors": {"electron_barrier_eV": 0.2, "hole_barrier_eV": 0.2, "interface_dipole_eV": 0.2}, "definitions": {"electron_barrier_eV": "The substrate's conduction edge less the Fermi level.", "hole_barrier_eV": "The Fermi level less the substrate's valence edge.", "work_of_separation_J_per_m2": "The energy to part the interface into two relaxed slabs, with the film still strained.", "shortest_distance_across_A": "The shortest distance between an atom of the substrate and one of the film.", "interface_dipole_eV": "How far joining raises the film's levels against the substrate's, from where a common vacuum level puts them.", "standard_errors": "Rough allowances for tied endings, a field in a slab, charge in r²SCAN's bands or a semimetal's gap on the k-mesh. They aren't statistical, and leave out the method's own error."}, "search": ["the learned potential PET-MAD, with D3's dispersion, relaxed 32 placings of 2 pairs of endings, and has a work of separation of 2.25 J/m² for this one", "Sr₃Ti₂O₇ ends, before relaxing and in one cell of its face, in SrO, TiO₂ at 2.0 Å", "YMg ends, before relaxing and in one cell of its face, in Y, Mg at 1.9 Å"], "other_endings": ["in the same DFT with YMg ending in Mg, Y at 1.9 Å, which ranks 0.64 J/m² behind: electron barrier 0.27 eV, hole barrier 3.19 eV, dipole +2.04 eV and work of separation 1.58 J/m², with a bare work function of 3.60 eV for YMg and Mg–O nearest across (its joined cell's furthest atom, of Mg, moved 0.21 Å; less sure, for charge in r²SCAN's own bands)"], "bonding": "shortest distance across 2.14 Å (Y–O, the film's atom first); contacts within 1.17 times their covalent radii and 0.7 Å of both atoms' shortest: Y–O 6.6 per nm² at 2.14 Å", "structure": {"cell_A": [[3.896, 0.0, 0.0], [0.0, 3.896, 0.0], [0.0, 0.0, 48.0]], "symbols": "O Sr Ti O O Sr O O O Ti Sr O O Sr Ti O O Sr O O O Ti Sr O Mg Y Mg Y Mg Y Mg Y", "substrate_atoms": 24, "positions_from_the_learned_potential_A": [[3.89, 3.89, 7.38], [1.96, 1.95, 7.58], [0.01, 0.0, 9.29], [3.89, 1.95, 9.33], [1.95, 3.89, 9.33], [1.95, 1.95, 11.31], [3.89, 3.89, 11.3], [0.0, 1.95, 13.24], [1.95, 0.0, 13.24], [0.0, 0.0, 13.27], [1.95, 1.95, 15.04], [0.0, 0.0, 15.23], [1.95, 1.95, 17.51], [0.0, 0.0, 17.7], [1.95, 1.95, 19.47], [1.95, 3.9, 19.5], [3.9, 1.95, 19.5], [3.89, 0.0, 21.41], [1.95, 1.95, 21.49], [1.95, 3.89, 23.46], [0.0, 1.95, 23.46], [1.95, 1.95, 23.38], [0.0, 0.0, 25.14], [1.95, 1.94, 25.52], [0.0, 3.89, 40.62], [1.95, 1.95, 38.75], [0.01, 3.89, 36.89], [1.95, 1.95, 35.07], [0.01, 3.89, 33.22], [1.95, 1.95, 31.39], [0.0, 3.89, 29.44], [1.95, 1.95, 27.65]], "relaxed_positions_A": [[3.89, 3.89, 7.38], [1.96, 1.95, 7.58], [0.01, 0.0, 9.29], [3.89, 1.95, 9.33], [1.95, 3.89, 9.33], [1.95, 1.95, 11.31], [3.89, 3.89, 11.3], [0.0, 1.95, 13.24], [1.95, 0.0, 13.24], [0.0, 0.0, 13.27], [1.95, 1.95, 15.04], [0.0, 0.0, 15.23], [1.95, 1.95, 17.51], [0.0, 0.0, 17.7], [1.95, 1.95, 19.47], [1.95, 3.9, 19.5], [3.9, 1.95, 19.5], [3.89, 0.0, 21.42], [1.95, 1.95, 21.48], [1.95, 3.9, 23.45], [0.0, 1.95, 23.45], [1.95, 1.95, 23.38], [0.0, 0.0, 25.13], [1.95, 1.95, 25.52], [0.0, 3.89, 40.67], [1.95, 1.95, 38.81], [0.0, 3.89, 36.95], [1.95, 1.95, 35.13], [0.0, 3.89, 33.28], [1.95, 1.95, 31.38], [0.0, 3.9, 29.47], [1.95, 1.95, 27.66]], "largest_force_eV_per_A": 0.028}, "notes_on_the_results": {"warnings": ["The Fermi level has reached r²SCAN's own conduction band, whose carriers hold it back, so the barriers are less sure. The edges are read just behind the relaxed atoms."]}, "run_times": ["structure search with the learned potential PET-MAD and D3 (32 atoms): 115 s on 16 vCPUs (AMD EPYC).", "r²SCAN+rVV10 potentials and edges of a bulk crystal in our DFT code (12 atoms): 9 s on 16 vCPUs (AMD EPYC).", "HSE06 band edges of a bulk crystal in our DFT code (12 atoms): 14 s on 16 vCPUs (AMD EPYC).", "r²SCAN+rVV10 relaxation of a slab in our DFT code, 2 runs (24 to 32 atoms): 31 to 35 s each on 16 vCPUs (AMD EPYC).", "r²SCAN+rVV10 single point of a slab in our DFT code, 2 runs (24 to 32 atoms): 31 to 44 s each on 16 vCPUs (AMD EPYC, Intel Xeon).", "r²SCAN+rVV10 relaxation of a slab in our DFT code, 3 runs (8 to 32 atoms): 26 to 165 s each on 16 vCPUs (AMD EPYC).", "r²SCAN+rVV10 single point of a slab in our DFT code, 3 runs (8 to 32 atoms): 19 to 105 s each on 16 vCPUs (AMD EPYC, Intel Xeon)."]}